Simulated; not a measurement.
{"reaction": "HfF4 + GeH4 → HfHF3 + GeH3F", "what": "Exchange of ligands in the gas: F on Hf changes places with H on the Ge of GeH4.", "about": "One reaction of two uncharged molecules in the gas. The first is a precursor for atomic layer or chemical vapour deposition, a fragment of one or the product of its earlier exchanges, and the other a co-reactant, etchant, by-product or radical that it may meet. Such reactions run where doses overlap, and are only analogues of those on a surface. The reaction was listed by rule, so the same pair may react faster in another way, and its molecules may never have been made. Each is taken as a monomer, though some, such as BH3 and many of Al's, dimerise. Formulas show which atoms are joined, and no multiple bonds.", "method": {"program": "PySCF 2.15.1, in Gaussian basis sets with density fitting. Elements beyond Kr have scalar-relativistic core potentials, and lighter ones no relativity.", "search": "The learned potential OrbMol-v2 searched each molecule's shapes, conformers and spins. It sought the path from random guesses with the bonds half made, and by drawing the free molecules together, and followed each saddle down on both sides. Isomers of one complex are taken to interconvert freely.", "structures": "The lowest few forms of each molecule and the lowest path's saddles were relaxed in ωB97X-D3(BJ), in def2-TZVP with def2-SVP on C and H. So were that path's intermediates, and the reactants' complex and the deepest one where the potential binds them by over 34 kJ/mol, in one whole spin. That functional also gave the harmonic vibrations (by finite differences), the dipoles, the Mayer bond orders and the Hirshfeld charges, whose free atoms are spherical, spin-restricted Hartree–Fock ones.", "energies": "Single points on those structures in def2-TZVPD, with no counterpoise correction. ωB97M-V is the main method, and each molecule has the spin that is lowest in it. Open shells are unrestricted, and so is a singlet saddle, pair's complex or molecule with a partly filled d shell, where ωB97X-D3(BJ) finds that lower. Those states were tested for stability only in that functional, from which the others start. The d⁰ molecules of Cr, Ru and Os were tested too, unless a doubt says otherwise, but are taken as open shells only where all four functionals prefer that by 8 kJ/mol or more, since exact exchange favours it. Other singlet molecules are restricted and untested. r²SCAN has no exact exchange, and usually puts barriers too low. Spin–orbit coupling is left out, but for the levels of free O, OH and halogen atoms, which are from separate first-order PBE0 runs in our DFT code.", "CCSD(T)": "On restricted Hartree–Fock orbitals with a frozen core, in def2-TZVPP, plus MP2's change on going to def2-QZVPP. It isn't extrapolated to a complete basis. Transition metals' outer s and p shells, and the d shells of Ga to Br and In to I, are correlated in these valence bases with no counterpoise correction, which overbinds their saddles and complexes (by up to 26 kJ/mol, or 39%, in a few tests in MP2).", "thermal_terms": "Ideal gases at 1 bar, of rigid rotors with unscaled harmonic vibrations, each in one conformer. The entropy of modes under about 100 cm⁻¹ is damped by Grimme's formula. All the methods share these terms.", "rates": "Transition-state theory from the free reactants over each saddle, with Eckart's tunnelling. That is in series with their meeting, as hard spheres 5 Å across, and with the products' parting, by detailed balance with such a meeting (or for a single product, with its falling apart at kT/h). They're forward rates, in the limit of high pressure, with any complex in a steady state. An error of 10 kJ/mol changes one eightfold at 300 °C. The shared entropies' error can be tenfold too, and isn't in the spread."}, "known_errors": ["Against measurements on small molecules, ωB97M-V missed three of our five marks. Its reaction enthalpies are off by 7 kJ/mol on average (8%) in 27 cases with no transition metal, which passed, and by 20 (24%) in 14 with one, which missed. Its 16 rates of abstraction are off threefold on average, which passed. Its 12 other rates are off twentyfold, and their changes between like cases by 106%, which missed. The worst are its only two of transition metals: Ti(NMe2)4 with NH3 is ten million times too slow, for no known reason, and Fe(CO)4 with H2, which changes spin, 20,000 times too fast. Its 20 activation energies are off by 7 kJ/mol (42%), which missed. In that order CCSD(T), which lacks that Ti case, is off by 6%, 16%, elevenfold, eightfold and 21%. Four more cases have no calculated rate. Nearly all the rates are of silanes and germanes, and none is of Mo, W, Ru, Rh or Ir, nor of an exchange between centres, a silylation, an addition to an oxo or a transfer of O.", "In 47 random cases with a rate, most of them small, a separate search from other random starts gave one over ten times higher in 1 (2%), by 300,000 times, and over ten times lower in 2.", "DFT refines only the potential's lowest saddle for a stage, unless that fails. "], "molecules": {"HfF4": {"spin": "singlet", "reacting_bonds": ["Hf–F 1.90 Å, order 0.98"], "charges_e": ["Hf +1.07"], "dipole_D": 0.01, "symmetry_number": 12}, "GeH4": {"spin": "singlet", "reacting_bonds": ["Ge–H 1.53 Å, order 0.96"], "charges_e": ["Ge +0.24"], "dipole_D": 0.0, "symmetry_number": 12}, "HfHF3": {"spin": "singlet", "reacting_bonds": ["Hf–H 1.85 Å, order 0.97"], "charges_e": ["Hf +0.96"], "dipole_D": 0.04, "symmetry_number": 3}, "GeH3F": {"spin": "singlet", "reacting_bonds": ["Ge–F 1.75 Å, order 0.92"], "charges_e": ["Ge +0.41"], "dipole_D": 2.18, "symmetry_number": 3}}, "reaction_enthalpy_at_298_K_kJ_mol": {"ωB97M-V": 158.0, "PW6B95-D3(BJ)": 159.4, "PBE0-D3(BJ)": 161.8, "r²SCAN-D4": 167.6, "CCSD(T)": 165.5, "range": "9.6 kJ/mol, 6% of their mean size", "signs": "agree"}, "of_which_zero_point_kJ_mol": -0.3, "reaction_entropy_at_298_K_J_mol_K": 25.2, "ωB97M-V_reaction_free_energy_at_1_bar_kJ_mol": {"100 °C": 148.5, "200 °C": 146.0, "300 °C": 143.4, "400 °C": 140.8}, "paths": [{"whole_spin": "singlet", "tries": 64, "path": "The lowest found. A lower one may exist.", "stages": [{"no_barrier": "On the potential the free products can fall together into the reactants' complex with no barrier. ωB97X-D3(BJ) single points at 21 places on that approach, from +0 to -187 kJ/mol over those molecules in their lowest spins, show none over 4 kJ/mol, though one between two of them wouldn't show, and that functional and basis tend to bind more than ωB97M-V does."}], "lowest_complexes_found": [{"what": "the products' complex", "enthalpy_over_the_free_reactants_at_298_K_kJ_mol": {"ωB97M-V": 93.7, "PW6B95-D3(BJ)": 99.4, "PBE0-D3(BJ)": 106.6, "r²SCAN-D4": 105.3, "range": "12.9 kJ/mol, 13% of their mean size", "signs": "agree"}, "entropy_at_298_K_J_mol_K": -112.4, "parting": ["Hf–F 2.28 Å, order 0.25", "Ge–H 3.94 Å, order 0.00"], "forming": ["Hf–H 1.86 Å, order 0.98", "Ge–F 1.81 Å, order 0.69"], "charge_on_the_first_reactants_atoms_e": -0.18}]}], "rates": {"no_saddle": "The methods enter only by the reaction's free energy, so their agreement says nothing of the rate's error.", "°C": [100, 200, 300, 400], "log10_rate_constant_cm3_per_molecule_and_s": {"ωB97M-V": [-30.4, -25.6, -22.5, -20.4], "PW6B95-D3(BJ)": [-30.6, -25.8, -22.7, -20.5], "PBE0-D3(BJ)": [-30.9, -26.1, -22.9, -20.7], "r²SCAN-D4": [-31.7, -26.7, -23.4, -21.1], "CCSD(T)": [-31.4, -26.5, -23.2, -21.0], "range": [1.3, 1.1, 0.9, 0.7]}, "ωB97M-V_log10_chance_per_collision": [-20.8, -16.1, -13.1, -11.0], "ωB97M-V_limited_at_300_°C_by": "the products' parting, so this is only a ceiling, and the need to line up can make the real rate far lower"}, "run_times": ["search over shapes, conformers and spins, with the learned potential OrbMol-v2, 4 runs (5 atoms): 10 to 17 s each on 4 vCPUs (AMD EPYC, Intel Xeon).", "ωB97X-D3(BJ) relaxations and vibrations, and single points in four functionals, in PySCF (5 atoms): 80 s on 8 vCPUs (AMD EPYC).", "ωB97X-D3(BJ) relaxations and vibrations, and single points in four functionals, in PySCF, 3 runs (5 atoms): 24 to 70 s each on 4 vCPUs (AMD EPYC, Intel Xeon).", "search for a reaction's path, with the learned potential OrbMol-v2 (10 atoms): 160 s on 16 vCPUs (AMD EPYC).", "ωB97X-D3(BJ) single points along a path, in PySCF (10 atoms): 158 s on 8 vCPUs (AMD EPYC).", "ωB97X-D3(BJ) relaxation of a complex, its vibrations, and single points in four functionals, in PySCF (10 atoms): 730 s on 8 vCPUs (AMD EPYC).", "CCSD(T) in a triple-zeta basis, and MP2 in that and a quadruple-zeta one, in PySCF, 2 runs (5 atoms): 102 to 209 s each on 8 vCPUs (AMD EPYC).", "CCSD(T) in a triple-zeta basis, and MP2 in that and a quadruple-zeta one, in PySCF, 2 runs (5 atoms): 44 to 47 s each on 4 vCPUs (AMD EPYC, Intel Xeon)."]}